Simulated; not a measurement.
{"series": "Selective deposition: each precursor on a layer of EtOH [ethanol] on amorphous WO₃ with 4.1 OH per nm² (a model of tungsten's native oxide)", "what_changes": "the precursor", "about": "These values are gathered from the members' own records, and the series may have further members that aren't given here. A pair of members is compared in the methods that have both. The methods disagree on it if two put it in opposite orders, each by more than any stated margin, and it's otherwise too close to tell if one is within that margin. Signs are counted likewise. A percentage is null where the mean size is within the margin. Agreement between methods doesn't show that they're right.", "quantities": [{"quantity": "the whole precursor's adsorption energy on the full layer, in eV", "methods_and_checks": ["Plane-wave PAW DFT on slabs in the DFT code. Learned potentials proposed the structures, r²SCAN+rVV10 converged them, and any other method is a single point on those. Energies have no zero-point terms. Each member has the fastest of its searched reactions, by transition-state theory at 250 °C and 10 Pa, so the sort can change along the series. A product can fall back until its by-product leaves, or until a further step uses it up, which is assumed to take a second. An H atom that splits off an arriving molecule on a metal is assumed not to return. The layer is one packing in a small periodic cell, on an ideal slab, and a missing molecule repeats in every cell. A real layer has a range of gaps, and boundaries and dirt, and can spread aside to make room. A co-reactant can also change it, as by hydrolysing a silane's remaining ligands. So these numbers don't say whether a real film grows. No barrier in a layer has been checked against a measurement. Forty cases on layers were searched again, from another seed and with twice the effort. In r²SCAN+rVV10, 76 bound states moved by 0.06 eV on average (5% of the binding), and three were lower by 0.2 to 0.9 eV. 126 reactions' tops moved by 0.15 eV (13% of their mean distance from the gas's level): 12 were lower by 0.2 to 1.3 eV, and 14 higher by 0.2 to 1.0. So the fastest rate at 250 °C moved over a hundredfold on 17 of 75 faces. Both searches share their potentials and their rules for sites, and can miss the same path. These are calculated steps on ideal slabs, and no forecast of whether or where a film grows, even where the methods agree. A rule that we built on such steps called 22 of 50 published cases of selective deposition rightly (44%), where always saying “no selectivity” gets 25."], "members": [{"member": "MoCl₅ [molybdenum pentachloride]", "r²SCAN+rVV10": -1.08, "rev-vdW-DF2": -0.86, "optB88-vdW": -1.14, "HSE06-D3(BJ)": -1.11}, {"member": "MoO₂Cl₂ [dichlorodioxomolybdenum]", "r²SCAN+rVV10": -0.76, "rev-vdW-DF2": -0.61, "optB88-vdW": -0.82, "HSE06-D3(BJ)": -0.89, "ωB97M-V": -0.8}], "agreement": {"margin": 0.1, "all methods": {"on_each_member's_sign": {"agree": 2, "disagree": 0}, "on_each_pair's_order": {"agree": 1, "disagree": 0}}, "rev-vdW-DF2 against r²SCAN+rVV10": {"on_each_member's_sign": {"agree": 2, "disagree": 0}, "on_each_pair's_order": {"agree": 1, "disagree": 0}, "mean_difference": 0.185, "mean_absolute_difference_as_percent_of_the_mean_size": 20.1, "mean_absolute_difference_in_changes_between_members_as_percent_of_their_mean_size": 21.9}, "optB88-vdW against r²SCAN+rVV10": {"on_each_member's_sign": {"agree": 2, "disagree": 0}, "on_each_pair's_order": {"agree": 1, "disagree": 0}, "mean_difference": -0.06, "mean_absolute_difference_as_percent_of_the_mean_size": 6.5, "mean_absolute_difference_in_changes_between_members_as_percent_of_their_mean_size": 0.0}, "HSE06-D3(BJ) against r²SCAN+rVV10": {"on_each_member's_sign": {"agree": 2, "disagree": 0}, "on_each_pair's_order": {"agree": 1, "disagree": 0}, "mean_difference": -0.08, "mean_absolute_difference_as_percent_of_the_mean_size": 8.7, "mean_absolute_difference_in_changes_between_members_as_percent_of_their_mean_size": 31.2}}}, {"quantity": "the energy of the fastest reaction's top on the full layer, from the reactants, in eV", "methods_and_checks": ["Plane-wave PAW DFT on slabs in the DFT code. Learned potentials proposed the structures, r²SCAN+rVV10 converged them, and any other method is a single point on those. Energies have no zero-point terms. Each member has the fastest of its searched reactions, by transition-state theory at 250 °C and 10 Pa, so the sort can change along the series. A product can fall back until its by-product leaves, or until a further step uses it up, which is assumed to take a second. An H atom that splits off an arriving molecule on a metal is assumed not to return. The layer is one packing in a small periodic cell, on an ideal slab, and a missing molecule repeats in every cell. A real layer has a range of gaps, and boundaries and dirt, and can spread aside to make room. A co-reactant can also change it, as by hydrolysing a silane's remaining ligands. So these numbers don't say whether a real film grows. No barrier in a layer has been checked against a measurement. Forty cases on layers were searched again, from another seed and with twice the effort. In r²SCAN+rVV10, 76 bound states moved by 0.06 eV on average (5% of the binding), and three were lower by 0.2 to 0.9 eV. 126 reactions' tops moved by 0.15 eV (13% of their mean distance from the gas's level): 12 were lower by 0.2 to 1.3 eV, and 14 higher by 0.2 to 1.0. So the fastest rate at 250 °C moved over a hundredfold on 17 of 75 faces. Both searches share their potentials and their rules for sites, and can miss the same path. These are calculated steps on ideal slabs, and no forecast of whether or where a film grows, even where the methods agree. A rule that we built on such steps called 22 of 50 published cases of selective deposition rightly (44%), where always saying “no selectivity” gets 25."], "members": [{"member": "MoCl₅ [molybdenum pentachloride]", "note": "O–H* + MoCl₅ → O–MoCl₄* + HCl. Its top is a constrained structure, and no saddle. Somewhere on its path other bonds changed too, or an inhibitor was pushed up. Its products apart lie higher still.", "r²SCAN+rVV10": -0.48, "rev-vdW-DF2": -0.49, "optB88-vdW": -0.7, "HSE06-D3(BJ)": -0.47}, {"member": "MoO₂Cl₂ [dichlorodioxomolybdenum]", "note": "O–H* + MoO₂Cl₂ → O–MoO₂Cl* + HCl. Somewhere on its path other bonds changed too, or an inhibitor was pushed up.", "r²SCAN+rVV10": 0.33, "rev-vdW-DF2": 0.46, "optB88-vdW": 0.23, "HSE06-D3(BJ)": 0.46, "ωB97M-V": 0.35}], "agreement": {"margin": 0.1, "all methods": {"on_each_member's_sign": {"agree": 2, "disagree": 0}, "on_each_pair's_order": {"agree": 1, "disagree": 0}}, "rev-vdW-DF2 against r²SCAN+rVV10": {"on_each_member's_sign": {"agree": 2, "disagree": 0}, "on_each_pair's_order": {"agree": 1, "disagree": 0}, "mean_difference": 0.06, "mean_absolute_difference_as_percent_of_the_mean_size": 17.3, "mean_absolute_difference_in_changes_between_members_as_percent_of_their_mean_size": 17.3}, "optB88-vdW against r²SCAN+rVV10": {"on_each_member's_sign": {"agree": 2, "disagree": 0}, "on_each_pair's_order": {"agree": 1, "disagree": 0}, "mean_difference": -0.16, "mean_absolute_difference_as_percent_of_the_mean_size": 39.5, "mean_absolute_difference_in_changes_between_members_as_percent_of_their_mean_size": 14.8}, "HSE06-D3(BJ) against r²SCAN+rVV10": {"on_each_member's_sign": {"agree": 2, "disagree": 0}, "on_each_pair's_order": {"agree": 1, "disagree": 0}, "mean_difference": 0.07, "mean_absolute_difference_as_percent_of_the_mean_size": 17.3, "mean_absolute_difference_in_changes_between_members_as_percent_of_their_mean_size": 14.8}}}, {"quantity": "the whole precursor's adsorption energy on the layer with one molecule missing, in eV", "methods_and_checks": ["Plane-wave PAW DFT on slabs in the DFT code. Learned potentials proposed the structures, r²SCAN+rVV10 converged them, and any other method is a single point on those. Energies have no zero-point terms. Each member has the fastest of its searched reactions, by transition-state theory at 250 °C and 10 Pa, so the sort can change along the series. A product can fall back until its by-product leaves, or until a further step uses it up, which is assumed to take a second. An H atom that splits off an arriving molecule on a metal is assumed not to return. The layer is one packing in a small periodic cell, on an ideal slab, and a missing molecule repeats in every cell. A real layer has a range of gaps, and boundaries and dirt, and can spread aside to make room. A co-reactant can also change it, as by hydrolysing a silane's remaining ligands. So these numbers don't say whether a real film grows. No barrier in a layer has been checked against a measurement. Forty cases on layers were searched again, from another seed and with twice the effort. In r²SCAN+rVV10, 76 bound states moved by 0.06 eV on average (5% of the binding), and three were lower by 0.2 to 0.9 eV. 126 reactions' tops moved by 0.15 eV (13% of their mean distance from the gas's level): 12 were lower by 0.2 to 1.3 eV, and 14 higher by 0.2 to 1.0. So the fastest rate at 250 °C moved over a hundredfold on 17 of 75 faces. Both searches share their potentials and their rules for sites, and can miss the same path. These are calculated steps on ideal slabs, and no forecast of whether or where a film grows, even where the methods agree. A rule that we built on such steps called 22 of 50 published cases of selective deposition rightly (44%), where always saying “no selectivity” gets 25."], "members": [{"member": "MoCl₅ [molybdenum pentachloride]", "r²SCAN+rVV10": -1.06, "rev-vdW-DF2": -0.86, "optB88-vdW": -1.11, "HSE06-D3(BJ)": -1.14}, {"member": "MoO₂Cl₂ [dichlorodioxomolybdenum]", "r²SCAN+rVV10": -0.76, "rev-vdW-DF2": -0.56, "optB88-vdW": -0.77, "HSE06-D3(BJ)": -0.86, "ωB97M-V": -0.81}], "agreement": {"margin": 0.1, "all methods": {"on_each_member's_sign": {"agree": 2, "disagree": 0}, "on_each_pair's_order": {"agree": 1, "disagree": 0}}, "rev-vdW-DF2 against r²SCAN+rVV10": {"on_each_member's_sign": {"agree": 2, "disagree": 0}, "on_each_pair's_order": {"agree": 1, "disagree": 0}, "mean_difference": 0.2, "mean_absolute_difference_as_percent_of_the_mean_size": 22.0, "mean_absolute_difference_in_changes_between_members_as_percent_of_their_mean_size": 0.0}, "optB88-vdW against r²SCAN+rVV10": {"on_each_member's_sign": {"agree": 2, "disagree": 0}, "on_each_pair's_order": {"agree": 1, "disagree": 0}, "mean_difference": -0.03, "mean_absolute_difference_as_percent_of_the_mean_size": 3.3, "mean_absolute_difference_in_changes_between_members_as_percent_of_their_mean_size": 13.3}, "HSE06-D3(BJ) against r²SCAN+rVV10": {"on_each_member's_sign": {"agree": 2, "disagree": 0}, "on_each_pair's_order": {"agree": 1, "disagree": 0}, "mean_difference": -0.09, "mean_absolute_difference_as_percent_of_the_mean_size": 9.9, "mean_absolute_difference_in_changes_between_members_as_percent_of_their_mean_size": 6.7}}}, {"quantity": "the energy of the fastest reaction's top on the layer with one molecule missing, from the reactants, in eV", "methods_and_checks": ["Plane-wave PAW DFT on slabs in the DFT code. Learned potentials proposed the structures, r²SCAN+rVV10 converged them, and any other method is a single point on those. Energies have no zero-point terms. Each member has the fastest of its searched reactions, by transition-state theory at 250 °C and 10 Pa, so the sort can change along the series. A product can fall back until its by-product leaves, or until a further step uses it up, which is assumed to take a second. An H atom that splits off an arriving molecule on a metal is assumed not to return. The layer is one packing in a small periodic cell, on an ideal slab, and a missing molecule repeats in every cell. A real layer has a range of gaps, and boundaries and dirt, and can spread aside to make room. A co-reactant can also change it, as by hydrolysing a silane's remaining ligands. So these numbers don't say whether a real film grows. No barrier in a layer has been checked against a measurement. Forty cases on layers were searched again, from another seed and with twice the effort. In r²SCAN+rVV10, 76 bound states moved by 0.06 eV on average (5% of the binding), and three were lower by 0.2 to 0.9 eV. 126 reactions' tops moved by 0.15 eV (13% of their mean distance from the gas's level): 12 were lower by 0.2 to 1.3 eV, and 14 higher by 0.2 to 1.0. So the fastest rate at 250 °C moved over a hundredfold on 17 of 75 faces. Both searches share their potentials and their rules for sites, and can miss the same path. These are calculated steps on ideal slabs, and no forecast of whether or where a film grows, even where the methods agree. A rule that we built on such steps called 22 of 50 published cases of selective deposition rightly (44%), where always saying “no selectivity” gets 25."], "members": [{"member": "MoCl₅ [molybdenum pentachloride]", "note": "O–H* + MoCl₅ → O–MoCl₄* + HCl. ", "r²SCAN+rVV10": 0.05, "rev-vdW-DF2": 0.29, "optB88-vdW": 0.03, "HSE06-D3(BJ)": 0.14}, {"member": "MoO₂Cl₂ [dichlorodioxomolybdenum]", "note": "O–H* + MoO₂Cl₂ → O–MoO₂Cl* + HCl. Its top is a constrained structure, and no saddle.", "r²SCAN+rVV10": -0.15, "rev-vdW-DF2": 0.07, "optB88-vdW": -0.11, "HSE06-D3(BJ)": 0.03, "ωB97M-V": 0.2}], "agreement": {"margin": 0.1, "all methods": {"on_each_member's_sign": {"agree": 0, "disagree": 1, "too_close_to_tell": 1}, "on_each_pair's_order": {"agree": 1, "disagree": 0}}, "rev-vdW-DF2 against r²SCAN+rVV10": {"on_each_member's_sign": {"agree": 0, "disagree": 0, "too_close_to_tell": 2}, "on_each_pair's_order": {"agree": 1, "disagree": 0}, "mean_difference": 0.23, "mean_absolute_difference_as_percent_of_the_mean_size": null, "mean_absolute_difference_in_changes_between_members_as_percent_of_their_mean_size": 10.0}, "optB88-vdW against r²SCAN+rVV10": {"on_each_member's_sign": {"agree": 1, "disagree": 0, "too_close_to_tell": 1}, "on_each_pair's_order": {"agree": 1, "disagree": 0}, "mean_difference": 0.01, "mean_absolute_difference_as_percent_of_the_mean_size": null, "mean_absolute_difference_in_changes_between_members_as_percent_of_their_mean_size": 30.0}, "HSE06-D3(BJ) against r²SCAN+rVV10": {"on_each_member's_sign": {"agree": 0, "disagree": 0, "too_close_to_tell": 2}, "on_each_pair's_order": {"agree": 1, "disagree": 0}, "mean_difference": 0.135, "mean_absolute_difference_as_percent_of_the_mean_size": null, "mean_absolute_difference_in_changes_between_members_as_percent_of_their_mean_size": 45.0}}}]}